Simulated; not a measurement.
{"series": "Ideal strengths of body-centred tetragonal In", "what_changes": "the load", "about": "These values are gathered from the members' own records, and the series may have further members that aren't given here. A pair of members is compared in the methods that have both. The methods disagree on it if two put it in opposite orders, each by more than any stated margin, and it's otherwise too close to tell if one is within that margin. Signs are counted likewise. A percentage is null where the mean size is within the margin. Agreement between methods doesn't show that they're right.", "quantities": [{"quantity": "the peak stress, in GPa", "methods_and_checks": [{"for": ["tension along [0 0 1]", "tension along [1 0 0]", "tension along [1 1 0]"], "about": "The ideal strength is the first peak of the true stress against the engineering strain, along a path that keeps the cell's periodicity and the symmetry that the load leaves. It is an upper bound for a crystal with no defects, and real ones usually fail far below it. Each functional followed its own path in VASP 6.6.1 (a patched build). On the cases calculated so far, the main method missed its check against published measurements, most of them taken from abstracts or at second hand: the limit in tension should be at least the strength of the best whiskers, nanowires and sheets, and was 2.4 times that at the median of 31 axes. But it was over 10% below in 5, mostly fcc metals along [1 1 0], whose measurements are themselves doubtful. Over all, the order was right in 84% of the pairs whose measurements differ by over 30%."}, {"for": ["shear on (0 1 1) along [1 -1 1]", "shear on (0 1 1) along [1 0 0]", "shear on (0 1 1) along [1 1 -1]"], "about": "The ideal strength is the first peak of the true stress against the engineering strain, along a path that keeps the cell's periodicity and the symmetry that the load leaves. It is an upper bound for a crystal with no defects, and real ones usually fail far below it. Each functional followed its own path in VASP 6.6.1 (a patched build). On the cases calculated so far, the main method missed its check against published measurements, most of them taken from abstracts or at second hand: a crystal's lowest limit in shear differed from the stress at an indenter's first pop-in by 38% (1.9 GPa) at the median of 22 crystals, and was the higher in 12, and the order was right in 83% of the pairs whose measurements differ by over 30%."}], "members": [{"member": "tension along [0 0 1]", "r2SCAN": 4.57, "PBEsol": 5.67, "RPBE": 3.56}, {"member": "tension along [1 0 0]", "note": "The peak in r²SCAN, PBEsol and RPBE is under 1.5 GPa. The k-mesh can move a metal's stress by a few tenths of a GPa, so it is rough, and may be a ripple that hides a later peak. In PBEsol the structure changes abruptly, or the stress dips, just past 1.0% strain and 0.16 GPa, so its highest stress may be another form's. The functionals peak at very different strains, so they may not fail in the same way.", "r2SCAN": 0.3, "PBEsol": 0.17, "RPBE": 0.65}, {"member": "tension along [1 1 0]", "note": "The peak in r²SCAN and PBEsol is under 1.5 GPa. The k-mesh can move a metal's stress by a few tenths of a GPa, so it is rough, and may be a ripple that hides a later peak. The functionals peak at very different strains, so they may not fail in the same way.", "r2SCAN": 0.24, "PBEsol": 0.11, "RPBE": 2.12}, {"member": "shear on (0 1 1) along [1 -1 1]", "note": "The peak in r²SCAN, PBEsol and RPBE is under 1.5 GPa. The k-mesh can move a metal's stress by a few tenths of a GPa, so it is rough, and may be a ripple that hides a later peak. The functionals peak at very different strains, so they may not fail in the same way.", "r2SCAN": 0.23, "PBEsol": 0.62, "RPBE": 0.46}, {"member": "shear on (0 1 1) along [1 0 0]", "note": "The peak in r²SCAN, PBEsol and RPBE is under 1.5 GPa. The k-mesh can move a metal's stress by a few tenths of a GPa, so it is rough, and may be a ripple that hides a later peak. The functionals peak at very different strains, so they may not fail in the same way.", "r2SCAN": 0.29, "PBEsol": 0.14, "RPBE": 0.46}, {"member": "shear on (0 1 1) along [1 1 -1]", "note": "The peak in r²SCAN, PBEsol and RPBE is under 1.5 GPa. The k-mesh can move a metal's stress by a few tenths of a GPa, so it is rough, and may be a ripple that hides a later peak. In PBEsol the structure changes abruptly, or the stress dips, just past 3.5% strain and 0.06 GPa, so its highest stress may be another form's. The functionals peak at very different strains, so they may not fail in the same way.", "r2SCAN": 0.13, "PBEsol": 0.63, "RPBE": 0.46}], "agreement": {"margin": 0.2, "all methods": {"on_each_member's_sign": {"agree": 2, "disagree": 0, "too_close_to_tell": 4}, "on_each_pair's_order": {"agree": 5, "disagree": 2, "too_close_to_tell": 8}}, "PBEsol against r2SCAN": {"on_each_member's_sign": {"agree": 2, "disagree": 0, "too_close_to_tell": 4}, "on_each_pair's_order": {"agree": 5, "disagree": 0, "too_close_to_tell": 10}, "mean_difference": 0.263, "mean_absolute_difference_as_percent_of_the_mean_size": 41.7, "mean_absolute_difference_in_changes_between_members_as_percent_of_their_mean_size": 38.6}, "RPBE against r2SCAN": {"on_each_member's_sign": {"agree": 5, "disagree": 0, "too_close_to_tell": 1}, "on_each_pair's_order": {"agree": 5, "disagree": 0, "too_close_to_tell": 10}, "mean_difference": 0.325, "mean_absolute_difference_as_percent_of_the_mean_size": 68.9, "mean_absolute_difference_in_changes_between_members_as_percent_of_their_mean_size": 67.2}}}, {"quantity": "the strain at the peak, in per cent", "methods_and_checks": [{"for": ["tension along [0 0 1]", "tension along [1 0 0]", "tension along [1 1 0]"], "about": "The ideal strength is the first peak of the true stress against the engineering strain, along a path that keeps the cell's periodicity and the symmetry that the load leaves. It is an upper bound for a crystal with no defects, and real ones usually fail far below it. Each functional followed its own path in VASP 6.6.1 (a patched build). On the cases calculated so far, the main method missed its check against published measurements, most of them taken from abstracts or at second hand: the limit in tension should be at least the strength of the best whiskers, nanowires and sheets, and was 2.4 times that at the median of 31 axes. But it was over 10% below in 5, mostly fcc metals along [1 1 0], whose measurements are themselves doubtful. Over all, the order was right in 84% of the pairs whose measurements differ by over 30%."}, {"for": ["shear on (0 1 1) along [1 -1 1]", "shear on (0 1 1) along [1 0 0]", "shear on (0 1 1) along [1 1 -1]"], "about": "The ideal strength is the first peak of the true stress against the engineering strain, along a path that keeps the cell's periodicity and the symmetry that the load leaves. It is an upper bound for a crystal with no defects, and real ones usually fail far below it. Each functional followed its own path in VASP 6.6.1 (a patched build). On the cases calculated so far, the main method missed its check against published measurements, most of them taken from abstracts or at second hand: a crystal's lowest limit in shear differed from the stress at an indenter's first pop-in by 38% (1.9 GPa) at the median of 22 crystals, and was the higher in 12, and the order was right in 83% of the pairs whose measurements differ by over 30%."}], "members": [{"member": "tension along [0 0 1]", "r2SCAN": 40.0, "PBEsol": 40.0, "RPBE": 45.0}, {"member": "tension along [1 0 0]", "note": "The peak in r²SCAN, PBEsol and RPBE is under 1.5 GPa. The k-mesh can move a metal's stress by a few tenths of a GPa, so it is rough, and may be a ripple that hides a later peak. In PBEsol the structure changes abruptly, or the stress dips, just past 1.0% strain and 0.16 GPa, so its highest stress may be another form's. The functionals peak at very different strains, so they may not fail in the same way.", "r2SCAN": 2.5, "PBEsol": 2.1, "RPBE": 10.0}, {"member": "tension along [1 1 0]", "note": "The peak in r²SCAN and PBEsol is under 1.5 GPa. The k-mesh can move a metal's stress by a few tenths of a GPa, so it is rough, and may be a ripple that hides a later peak. The functionals peak at very different strains, so they may not fail in the same way.", "r2SCAN": 2.5, "PBEsol": 1.93, "RPBE": 20.3}, {"member": "shear on (0 1 1) along [1 -1 1]", "note": "The peak in r²SCAN, PBEsol and RPBE is under 1.5 GPa. The k-mesh can move a metal's stress by a few tenths of a GPa, so it is rough, and may be a ripple that hides a later peak. The functionals peak at very different strains, so they may not fail in the same way.", "r2SCAN": 7.0, "PBEsol": 17.5, "RPBE": 19.8}, {"member": "shear on (0 1 1) along [1 0 0]", "note": "The peak in r²SCAN, PBEsol and RPBE is under 1.5 GPa. The k-mesh can move a metal's stress by a few tenths of a GPa, so it is rough, and may be a ripple that hides a later peak. The functionals peak at very different strains, so they may not fail in the same way.", "r2SCAN": 7.4, "PBEsol": 3.5, "RPBE": 20.0}, {"member": "shear on (0 1 1) along [1 1 -1]", "note": "The peak in r²SCAN, PBEsol and RPBE is under 1.5 GPa. The k-mesh can move a metal's stress by a few tenths of a GPa, so it is rough, and may be a ripple that hides a later peak. In PBEsol the structure changes abruptly, or the stress dips, just past 3.5% strain and 0.06 GPa, so its highest stress may be another form's. The functionals peak at very different strains, so they may not fail in the same way.", "r2SCAN": 4.4, "PBEsol": 28.0, "RPBE": 19.9}], "agreement": {"margin": 2.0, "all methods": {"on_each_member's_sign": {"agree": 5, "disagree": 0, "too_close_to_tell": 1}, "on_each_pair's_order": {"agree": 6, "disagree": 2, "too_close_to_tell": 7}}, "PBEsol against r2SCAN": {"on_each_member's_sign": {"agree": 5, "disagree": 0, "too_close_to_tell": 1}, "on_each_pair's_order": {"agree": 7, "disagree": 2, "too_close_to_tell": 6}, "mean_difference": 4.87, "mean_absolute_difference_as_percent_of_the_mean_size": 61.1, "mean_absolute_difference_in_changes_between_members_as_percent_of_their_mean_size": 83.5}, "RPBE against r2SCAN": {"on_each_member's_sign": {"agree": 6, "disagree": 0}, "on_each_pair's_order": {"agree": 7, "disagree": 0, "too_close_to_tell": 8}, "mean_difference": 11.9, "mean_absolute_difference_as_percent_of_the_mean_size": 111.6, "mean_absolute_difference_in_changes_between_members_as_percent_of_their_mean_size": 43.1}}}]}